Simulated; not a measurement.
{"series": "On bare bixbyite Y₂O₃(111), a reagent hands one F to one Y atom, while the rest of it bonds to an O atom", "what_changes": "the reagent", "about": "These values are gathered from the members' own records, and the series may have further members that aren't given here. A pair of members is compared in the methods that have both. The methods disagree on it if two put it in opposite orders, each by more than any stated margin, and it's otherwise too close to tell if one is within that margin. Signs are counted likewise. A percentage is null where the mean size is within the margin. Agreement between methods doesn't show that they're right.", "quantities": [{"quantity": "the barrier from the lowest earlier minimum on the surface to the saddle, in eV", "methods_and_checks": ["A model of a step in thermal atomic layer etching. Materials and reagents are varied systematically, so this pair needn't be a known or workable etch. A star marks what is bound to the surface. Each gas is the one written molecule, though some would condense or form dimers, as those of Al and Ga do strongly. Plane-wave PAW DFT on slabs in the DFT code, with no zero-point terms. A learned potential proposed the structures, r²SCAN+rVV10 converged them, and any other method is a single point on those. This sort of step hasn't been checked against measurements on surfaces. RPBE has no dispersion term, so can put a state that dispersion binds, as it does a large adsorbed molecule, far too high. The methods' agreement is therefore also counted without it. A search with twice the effort and another seed led DFT to a highest saddle or a product over 0.1 eV lower in 8 of 28 repeated cases (by up to 1.19 eV), and to another sort of outcome in 3. On bare oxides alone, it found a lower one in 4 of 7. Products in which the halogen has also taken the site of one of the surface's O weren't sought, so the series leave out the few that turned up. "], "members": [{"member": "BF₃", "note": "O* + BF₃ → O–BF₂* + F*. B goes to a bridging O of the same Y atom. The B–O bond forms before the path's start. Any barrier on the way into that adduct is unknown. The ligand lands beside the reacting atom.", "r²SCAN+rVV10": 0.47, "HSE06-D3(BJ)": 0.54, "rev-vdW-DF2": 0.43, "RPBE": 0.39, "ωB97M-V": 0.48}, {"member": "CF₄", "note": "O* + CF₄ → O–CF₃* + F*. C goes to a bridging O of the same Y atom. The ligand lands beside the reacting atom. No path was found."}, {"member": "COF₂", "note": "No reliable value was found."}, {"member": "MoF₆", "note": "O* + MoF₆ → O–MoF₅* + F*. Mo goes to a bridging O of the same Y atom. The Mo–O bond is already made at the path's start, and its forming may have a barrier. The gap all but closes on the way. Its own record lists a doubt. It counts from the gas bound at another site.", "r²SCAN+rVV10": 0.62, "HSE06-D3(BJ)": 0.59, "rev-vdW-DF2": 0.67, "RPBE": 0.8}, {"member": "SF₄", "note": "O* + SF₄ → O–SF₃* + F*. S goes to a bridging O of the same Y atom. No saddle was found on its path, and the barrier is unknown."}, {"member": "SiF₄", "note": "No reliable value was found."}], "agreement": {"margin": 0.03, "all methods but RPBE": {"on_each_member's_sign": {"agree": 2, "disagree": 0}, "on_each_pair's_order": {"agree": 1, "disagree": 0}}, "all methods": {"on_each_member's_sign": {"agree": 2, "disagree": 0}, "on_each_pair's_order": {"agree": 1, "disagree": 0}}, "HSE06-D3(BJ) against r²SCAN+rVV10": {"on_each_member's_sign": {"agree": 2, "disagree": 0}, "on_each_pair's_order": {"agree": 1, "disagree": 0}, "mean_difference": 0.02, "mean_absolute_difference_as_percent_of_the_mean_size": 9.2, "mean_absolute_difference_in_changes_between_members_as_percent_of_their_mean_size": 66.7}, "rev-vdW-DF2 against r²SCAN+rVV10": {"on_each_member's_sign": {"agree": 2, "disagree": 0}, "on_each_pair's_order": {"agree": 1, "disagree": 0}, "mean_difference": 0.005, "mean_absolute_difference_as_percent_of_the_mean_size": 8.3, "mean_absolute_difference_in_changes_between_members_as_percent_of_their_mean_size": 60.0}, "RPBE against r²SCAN+rVV10": {"on_each_member's_sign": {"agree": 2, "disagree": 0}, "on_each_pair's_order": {"agree": 1, "disagree": 0}, "mean_difference": 0.05, "mean_absolute_difference_as_percent_of_the_mean_size": 23.9, "mean_absolute_difference_in_changes_between_members_as_percent_of_their_mean_size": 173.3}}}, {"quantity": "the largest rise on the whole way from the reactants to the products, any desorption included, in eV", "methods_and_checks": ["A model of a step in thermal atomic layer etching. Materials and reagents are varied systematically, so this pair needn't be a known or workable etch. A star marks what is bound to the surface. Each gas is the one written molecule, though some would condense or form dimers, as those of Al and Ga do strongly. Plane-wave PAW DFT on slabs in the DFT code, with no zero-point terms. A learned potential proposed the structures, r²SCAN+rVV10 converged them, and any other method is a single point on those. This sort of step hasn't been checked against measurements on surfaces. RPBE has no dispersion term, so can put a state that dispersion binds, as it does a large adsorbed molecule, far too high. The methods' agreement is therefore also counted without it. A search with twice the effort and another seed led DFT to a highest saddle or a product over 0.1 eV lower in 8 of 28 repeated cases (by up to 1.19 eV), and to another sort of outcome in 3. On bare oxides alone, it found a lower one in 4 of 7. Products in which the halogen has also taken the site of one of the surface's O weren't sought, so the series leave out the few that turned up. "], "members": [{"member": "BF₃", "note": "O* + BF₃ → O–BF₂* + F*. B goes to a bridging O of the same Y atom. The B–O bond forms before the path's start. Any barrier on the way into that adduct is unknown. The ligand lands beside the reacting atom.", "r²SCAN+rVV10": 0.47, "HSE06-D3(BJ)": 0.54, "rev-vdW-DF2": 0.43, "RPBE": 0.39, "ωB97M-V": 0.48}, {"member": "CF₄", "note": "O* + CF₄ → O–CF₃* + F*. C goes to a bridging O of the same Y atom. The ligand lands beside the reacting atom. No path was found."}, {"member": "COF₂", "note": "No reliable value was found."}, {"member": "MoF₆", "note": "O* + MoF₆ → O–MoF₅* + F*. Mo goes to a bridging O of the same Y atom. The Mo–O bond is already made at the path's start, and its forming may have a barrier. The gap all but closes on the way. Its own record lists a doubt. It counts from the gas bound at another site.", "r²SCAN+rVV10": 0.62, "HSE06-D3(BJ)": 0.59, "rev-vdW-DF2": 0.67, "RPBE": 0.8}, {"member": "SF₄", "note": "O* + SF₄ → O–SF₃* + F*. S goes to a bridging O of the same Y atom. No saddle was found on its path, and the barrier is unknown."}, {"member": "SiF₄", "note": "No reliable value was found."}], "agreement": {"margin": 0.03, "all methods but RPBE": {"on_each_member's_sign": {"agree": 2, "disagree": 0}, "on_each_pair's_order": {"agree": 1, "disagree": 0}}, "all methods": {"on_each_member's_sign": {"agree": 2, "disagree": 0}, "on_each_pair's_order": {"agree": 1, "disagree": 0}}, "HSE06-D3(BJ) against r²SCAN+rVV10": {"on_each_member's_sign": {"agree": 2, "disagree": 0}, "on_each_pair's_order": {"agree": 1, "disagree": 0}, "mean_difference": 0.02, "mean_absolute_difference_as_percent_of_the_mean_size": 9.2, "mean_absolute_difference_in_changes_between_members_as_percent_of_their_mean_size": 66.7}, "rev-vdW-DF2 against r²SCAN+rVV10": {"on_each_member's_sign": {"agree": 2, "disagree": 0}, "on_each_pair's_order": {"agree": 1, "disagree": 0}, "mean_difference": 0.005, "mean_absolute_difference_as_percent_of_the_mean_size": 8.3, "mean_absolute_difference_in_changes_between_members_as_percent_of_their_mean_size": 60.0}, "RPBE against r²SCAN+rVV10": {"on_each_member's_sign": {"agree": 2, "disagree": 0}, "on_each_pair's_order": {"agree": 1, "disagree": 0}, "mean_difference": 0.05, "mean_absolute_difference_as_percent_of_the_mean_size": 23.9, "mean_absolute_difference_in_changes_between_members_as_percent_of_their_mean_size": 173.3}}}, {"quantity": "the saddle's energy from the gas, in eV", "methods_and_checks": ["A model of a step in thermal atomic layer etching. Materials and reagents are varied systematically, so this pair needn't be a known or workable etch. A star marks what is bound to the surface. Each gas is the one written molecule, though some would condense or form dimers, as those of Al and Ga do strongly. Plane-wave PAW DFT on slabs in the DFT code, with no zero-point terms. A learned potential proposed the structures, r²SCAN+rVV10 converged them, and any other method is a single point on those. This sort of step hasn't been checked against measurements on surfaces. RPBE has no dispersion term, so can put a state that dispersion binds, as it does a large adsorbed molecule, far too high. The methods' agreement is therefore also counted without it. A search with twice the effort and another seed led DFT to a highest saddle or a product over 0.1 eV lower in 8 of 28 repeated cases (by up to 1.19 eV), and to another sort of outcome in 3. On bare oxides alone, it found a lower one in 4 of 7. Products in which the halogen has also taken the site of one of the surface's O weren't sought, so the series leave out the few that turned up. "], "members": [{"member": "BF₃", "note": "O* + BF₃ → O–BF₂* + F*. B goes to a bridging O of the same Y atom. The B–O bond forms before the path's start. Any barrier on the way into that adduct is unknown. The ligand lands beside the reacting atom.", "r²SCAN+rVV10": -2.47, "HSE06-D3(BJ)": -2.38, "rev-vdW-DF2": -2.19, "RPBE": -1.6, "ωB97M-V": -2.49}, {"member": "CF₄", "note": "O* + CF₄ → O–CF₃* + F*. C goes to a bridging O of the same Y atom. The ligand lands beside the reacting atom. No path was found."}, {"member": "COF₂", "note": "O* + COF₂ → O–COF* + F*. C goes to a bridging O of the same Y atom. The C–O bond forms before the path's start. A rough scan in DFT found no higher saddle on the way into that adduct. The ligand lands beside the reacting atom. Its own record lists a doubt. ", "r²SCAN+rVV10": -2.13, "HSE06-D3(BJ)": -2.08, "rev-vdW-DF2": -1.86, "RPBE": -1.23, "ωB97M-V": -2.06}, {"member": "MoF₆", "note": "O* + MoF₆ → O–MoF₅* + F*. Mo goes to a bridging O of the same Y atom. The Mo–O bond is already made at the path's start, and its forming may have a barrier. The gap all but closes on the way. Its own record lists a doubt.", "r²SCAN+rVV10": -2.7, "HSE06-D3(BJ)": -2.72, "rev-vdW-DF2": -2.17, "RPBE": -1.0}, {"member": "SF₄", "note": "O* + SF₄ → O–SF₃* + F*. S goes to a bridging O of the same Y atom. No saddle was found on its path, and the barrier is unknown."}, {"member": "SiF₄", "note": "No reliable value was found."}], "agreement": {"margin": 0.03, "all methods but RPBE": {"on_each_member's_sign": {"agree": 3, "disagree": 0}, "on_each_pair's_order": {"agree": 2, "disagree": 0, "too_close_to_tell": 1}}, "all methods": {"on_each_member's_sign": {"agree": 3, "disagree": 0}, "on_each_pair's_order": {"agree": 1, "disagree": 2}}, "HSE06-D3(BJ) against r²SCAN+rVV10": {"on_each_member's_sign": {"agree": 3, "disagree": 0}, "on_each_pair's_order": {"agree": 3, "disagree": 0}, "mean_difference": 0.04, "mean_absolute_difference_as_percent_of_the_mean_size": 2.2, "mean_absolute_difference_in_changes_between_members_as_percent_of_their_mean_size": 19.3}, "rev-vdW-DF2 against r²SCAN+rVV10": {"on_each_member's_sign": {"agree": 3, "disagree": 0}, "on_each_pair's_order": {"agree": 2, "disagree": 0, "too_close_to_tell": 1}, "mean_difference": 0.36, "mean_absolute_difference_as_percent_of_the_mean_size": 14.8, "mean_absolute_difference_in_changes_between_members_as_percent_of_their_mean_size": 45.6}, "ωB97M-V against r²SCAN+rVV10": {"on_each_member's_sign": {"agree": 2, "disagree": 0}, "on_each_pair's_order": {"agree": 1, "disagree": 0}, "mean_difference": 0.025, "mean_absolute_difference_as_percent_of_the_mean_size": 2.0, "mean_absolute_difference_in_changes_between_members_as_percent_of_their_mean_size": 26.5}, "RPBE against r²SCAN+rVV10": {"on_each_member's_sign": {"agree": 3, "disagree": 0}, "on_each_pair's_order": {"agree": 1, "disagree": 2}, "mean_difference": 1.16, "mean_absolute_difference_as_percent_of_the_mean_size": 47.5, "mean_absolute_difference_in_changes_between_members_as_percent_of_their_mean_size": 145.6}}}, {"quantity": "the adsorption energy, in eV", "methods_and_checks": ["A model of a step in thermal atomic layer etching. Materials and reagents are varied systematically, so this pair needn't be a known or workable etch. A star marks what is bound to the surface. Each gas is the one written molecule, though some would condense or form dimers, as those of Al and Ga do strongly. Plane-wave PAW DFT on slabs in the DFT code, with no zero-point terms. A learned potential proposed the structures, r²SCAN+rVV10 converged them, and any other method is a single point on those. This sort of step hasn't been checked against measurements on surfaces. RPBE has no dispersion term, so can put a state that dispersion binds, as it does a large adsorbed molecule, far too high. The methods' agreement is therefore also counted without it. A search with twice the effort and another seed led DFT to a highest saddle or a product over 0.1 eV lower in 8 of 28 repeated cases (by up to 1.19 eV), and to another sort of outcome in 3. On bare oxides alone, it found a lower one in 4 of 7. Products in which the halogen has also taken the site of one of the surface's O weren't sought, so the series leave out the few that turned up. "], "members": [{"member": "BF₃", "note": "O* + BF₃ → O–BF₂* + F*. The gas is bound as an adduct, by its B to the surface's O. The ligand lands beside the reacting atom.", "r²SCAN+rVV10": -2.94, "HSE06-D3(BJ)": -2.93, "rev-vdW-DF2": -2.62, "RPBE": -1.99, "ωB97M-V": -2.97}, {"member": "CF₄", "note": "O* + CF₄ → O–CF₃* + F*. The ligand lands beside the reacting atom.", "r²SCAN+rVV10": -0.42, "HSE06-D3(BJ)": -0.31, "rev-vdW-DF2": -0.28, "RPBE": 0.18, "ωB97M-V": -0.4}, {"member": "COF₂", "note": "O* + COF₂ → O–COF* + F*. The gas is bound as an adduct, by its C to the surface's O. The ligand lands beside the reacting atom. Its own record lists a doubt.", "r²SCAN+rVV10": -2.3, "HSE06-D3(BJ)": -2.23, "rev-vdW-DF2": -1.97, "RPBE": -1.16, "ωB97M-V": -2.22}, {"member": "MoF₆", "note": "O* + MoF₆ → O–MoF₅* + F*. The gas is bound as an adduct, by its Mo to the surface's O. The gap all but closes on the way. Its own record lists a doubt.", "r²SCAN+rVV10": -3.32, "HSE06-D3(BJ)": -3.3, "rev-vdW-DF2": -2.83, "RPBE": -1.8}, {"member": "SiF₄", "note": "O* + SiF₄ → O–SiF₃* + F*. The gas is bound as an adduct, by its Si to the surface's O. The ligand lands beside the reacting atom. Its own record lists a doubt.", "r²SCAN+rVV10": -2.46, "HSE06-D3(BJ)": -2.49, "rev-vdW-DF2": -2.11, "RPBE": -1.36, "ωB97M-V": -2.51}], "agreement": {"margin": 0.03, "all methods but RPBE": {"on_each_member's_sign": {"agree": 5, "disagree": 0}, "on_each_pair's_order": {"agree": 10, "disagree": 0}}, "all methods": {"on_each_member's_sign": {"agree": 4, "disagree": 1}, "on_each_pair's_order": {"agree": 9, "disagree": 1}}, "HSE06-D3(BJ) against r²SCAN+rVV10": {"on_each_member's_sign": {"agree": 5, "disagree": 0}, "on_each_pair's_order": {"agree": 10, "disagree": 0}, "mean_difference": 0.036, "mean_absolute_difference_as_percent_of_the_mean_size": 2.1, "mean_absolute_difference_in_changes_between_members_as_percent_of_their_mean_size": 5.3}, "rev-vdW-DF2 against r²SCAN+rVV10": {"on_each_member's_sign": {"agree": 5, "disagree": 0}, "on_each_pair's_order": {"agree": 10, "disagree": 0}, "mean_difference": 0.326, "mean_absolute_difference_as_percent_of_the_mean_size": 14.2, "mean_absolute_difference_in_changes_between_members_as_percent_of_their_mean_size": 11.3}, "ωB97M-V against r²SCAN+rVV10": {"on_each_member's_sign": {"agree": 4, "disagree": 0}, "on_each_pair's_order": {"agree": 6, "disagree": 0}, "mean_difference": 0.005, "mean_absolute_difference_as_percent_of_the_mean_size": 2.2, "mean_absolute_difference_in_changes_between_members_as_percent_of_their_mean_size": 5.7}, "RPBE against r²SCAN+rVV10": {"on_each_member's_sign": {"agree": 4, "disagree": 1}, "on_each_pair's_order": {"agree": 9, "disagree": 1}, "mean_difference": 1.06, "mean_absolute_difference_as_percent_of_the_mean_size": 46.4, "mean_absolute_difference_in_changes_between_members_as_percent_of_their_mean_size": 31.5}}}, {"quantity": "the reaction energy, in eV", "methods_and_checks": ["A model of a step in thermal atomic layer etching. Materials and reagents are varied systematically, so this pair needn't be a known or workable etch. A star marks what is bound to the surface. Each gas is the one written molecule, though some would condense or form dimers, as those of Al and Ga do strongly. Plane-wave PAW DFT on slabs in the DFT code, with no zero-point terms. A learned potential proposed the structures, r²SCAN+rVV10 converged them, and any other method is a single point on those. This sort of step hasn't been checked against measurements on surfaces. RPBE has no dispersion term, so can put a state that dispersion binds, as it does a large adsorbed molecule, far too high. The methods' agreement is therefore also counted without it. A search with twice the effort and another seed led DFT to a highest saddle or a product over 0.1 eV lower in 8 of 28 repeated cases (by up to 1.19 eV), and to another sort of outcome in 3. On bare oxides alone, it found a lower one in 4 of 7. Products in which the halogen has also taken the site of one of the surface's O weren't sought, so the series leave out the few that turned up. "], "members": [{"member": "BF₃", "note": "O* + BF₃ → O–BF₂* + F*. The ligand lands beside the reacting atom.", "r²SCAN+rVV10": -2.95, "HSE06-D3(BJ)": -2.83, "rev-vdW-DF2": -2.69, "RPBE": -2.17, "ωB97M-V": -3.01}, {"member": "CF₄", "note": "O* + CF₄ → O–CF₃* + F*. The ligand lands beside the reacting atom.", "r²SCAN+rVV10": -3.43, "HSE06-D3(BJ)": -3.23, "rev-vdW-DF2": -3.16, "RPBE": -2.52, "ωB97M-V": -3.47}, {"member": "COF₂", "note": "O* + COF₂ → O–COF* + F*. It's to the lowest product that was found, and not the path's own. In that product the ligand is mainly on another metal atom than the reacting one. Its own record lists a doubt. ", "r²SCAN+rVV10": -4.11, "HSE06-D3(BJ)": -4.01, "rev-vdW-DF2": -3.78, "RPBE": -3.19, "ωB97M-V": -4.19}, {"member": "MoF₆", "note": "O* + MoF₆ → O–MoF₅* + F*. The gap all but closes on the way. In its lowest product a second ligand has largely left too, so its value isn't this step's."}, {"member": "SF₄", "note": "O* + SF₄ → O–SF₃* + F*. It's to the lowest product that was found, and not the path's own. In that product the ligand is mainly on another metal atom than the reacting one. Its own record lists a doubt.", "r²SCAN+rVV10": -4.05, "HSE06-D3(BJ)": -3.92, "rev-vdW-DF2": -3.71, "RPBE": -2.99, "ωB97M-V": -4.06}, {"member": "SiF₄", "note": "O* + SiF₄ → O–SiF₃* + F*. It's to the lowest product that was found, and not the path's own. In that product the ligand is mainly on another metal atom than the reacting one. Its own record lists a doubt.", "r²SCAN+rVV10": -3.06, "HSE06-D3(BJ)": -3.04, "rev-vdW-DF2": -2.76, "RPBE": -2.09, "ωB97M-V": -3.18}], "agreement": {"margin": 0.03, "all methods but RPBE": {"on_each_member's_sign": {"agree": 5, "disagree": 0}, "on_each_pair's_order": {"agree": 10, "disagree": 0}}, "all methods": {"on_each_member's_sign": {"agree": 5, "disagree": 0}, "on_each_pair's_order": {"agree": 9, "disagree": 1}}, "HSE06-D3(BJ) against r²SCAN+rVV10": {"on_each_member's_sign": {"agree": 5, "disagree": 0}, "on_each_pair's_order": {"agree": 10, "disagree": 0}, "mean_difference": 0.114, "mean_absolute_difference_as_percent_of_the_mean_size": 3.2, "mean_absolute_difference_in_changes_between_members_as_percent_of_their_mean_size": 11.8}, "rev-vdW-DF2 against r²SCAN+rVV10": {"on_each_member's_sign": {"agree": 5, "disagree": 0}, "on_each_pair's_order": {"agree": 10, "disagree": 0}, "mean_difference": 0.3, "mean_absolute_difference_as_percent_of_the_mean_size": 8.5, "mean_absolute_difference_in_changes_between_members_as_percent_of_their_mean_size": 6.6}, "ωB97M-V against r²SCAN+rVV10": {"on_each_member's_sign": {"agree": 5, "disagree": 0}, "on_each_pair's_order": {"agree": 10, "disagree": 0}, "mean_difference": -0.062, "mean_absolute_difference_as_percent_of_the_mean_size": 1.8, "mean_absolute_difference_in_changes_between_members_as_percent_of_their_mean_size": 7.9}, "RPBE against r²SCAN+rVV10": {"on_each_member's_sign": {"agree": 5, "disagree": 0}, "on_each_pair's_order": {"agree": 9, "disagree": 1}, "mean_difference": 0.928, "mean_absolute_difference_as_percent_of_the_mean_size": 26.4, "mean_absolute_difference_in_changes_between_members_as_percent_of_their_mean_size": 18.7}}}]}